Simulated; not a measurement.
{"property": "how strain changes a point defect's energies", "host": "silicon", "formula": "Si", "defect": "B on a site of Si paired with Sb on a site of Si", "symbol": "B_Si–Sb_Si", "method": "Plane-wave PAW DFT, in a supercell of 256 sites with one k-point away from Γ, Gaussian smearing of 0.01 eV and no symmetry, at 0 K and without vibrations, dispersion or spin–orbit coupling. Each charge starts from its own lowest site, structure and spin, which a search of many sites, rebonded shapes and random moves had found in r²SCAN and HSE06, without strain and with an older build. HSE06 relaxed the atoms to 0.005 eV/Å without strain, and to 0.01 at each strain of the series. DD-r²SCAN and r²SCAN each moved the atoms again, without strain. Each method has its own lattice and elastic constants, and its cutoff's middle is 390 eV in HSE06, 450 eV in DD-r²SCAN and 450 eV in r²SCAN. DD-r²SCAN is a dielectric-dependent global hybrid on r²SCAN, whose 8.5% of exact exchange is the inverse of r²SCAN's optical permittivity. G₀W₀ gives only the slope of the host's gap, on r²SCAN's orbitals and lattice and among 6×6×6 k-points, and warned that its gap or screening isn't converged. Each relaxed cell was searched for lower electronic states. A strained one starts from the unstrained structure and magnetic order, so another form may come lower under strain. Dipoles come from the stress less the perfect supercell's, averaged over the defect's own symmetry.", "known_error": "Against measurements, and as a share of their mean size, HSE06 missed the volumes of 12 dopants in Si, Ge, GaAs and diamond by 20% on average, the pressure shifts of 16 levels in Si, Ge, GaAs and InP by 19%, and the traceless dipoles of 6 defects in Si and diamond by 26%, with every clear sign right. Most of those levels' shifts are largely the band's own. No other host was checked, and so no oxide or nitride.", "definitions": "Strain and stress are positive in tension. The conventional cell's a lies along x and its b in the plane of x and y, and tensors are listed as xx, yy, zz, yz, xz and xy. The elastic dipole is minus the formation energy's slope in the strain, with the atoms' chemical potentials fixed. The relaxation volume is that energy's slope in the pressure, where 1 Å³ is 6.24 meV/GPa. It's the crystal's change of volume at a fixed number of sites. An atom's listed neighbours are only its nearest, and may leave out bonds that are over about a tenth longer. Under biaxial strain the crystal is a film on the named plane with a free face, and under uniaxial stress a bar along the named direction with free sides, both by linear elasticity. Slopes are for the printed orientation under each equivalent plane or direction. The series takes at each sign the one that lowers the energy most, as if the defect could turn.", "notes": [], "host_crystal": {"space_group": "Fd-3m", "a_b_c_Å": {"HSE06": [5.439, 5.439, 5.439], "DD-r²SCAN": [5.438, 5.438, 5.438], "r²SCAN": [5.444, 5.444, 5.444]}, "volume_per_atom_Å3": {"HSE06": 20.11, "DD-r²SCAN": 20.1, "r²SCAN": 20.17}, "bulk_modulus_GPa": {"HSE06": 98, "DD-r²SCAN": 99, "r²SCAN": 97}, "elastic_constants_in_HSE06_GPa": {"C11": 169, "C12": 63, "C44": 81}, "band_gap_eV": {"HSE06": 1.14, "DD-r²SCAN": 1.13, "r²SCAN": 0.77}, "gap_under_pressure_meV_per_GPa": {"HSE06": -17.8, "DD-r²SCAN": -17.0, "r²SCAN": -17.7, "G₀W₀": -15.4}}, "states": [{"charge": 0, "net_spin_μB": 0, "structure_in_HSE06": {"point_group_within_0.04_Å": "3m", "in_words": "One Sb has 1 B at 2.30 Å and 3 Si at 2.57 Å, and lies 0.23 Å from a site of Si, which in the perfect crystal has 4 neighbours at a mean 2.35 Å. One B has 3 Si at 2.07 Å and 1 Sb at 2.30 Å, and lies 0.17 Å from a site of Si, which in the perfect crystal has 4 neighbours at a mean 2.35 Å.", "nearest_atoms_Å": ["Sb -0.66 -0.66 0.66", "B 0.66 0.66 -0.66", "Si -0.63 1.81 -1.81", "Si 1.81 1.81 0.63", "Si 1.81 -0.63 -1.81", "Si -2.22 0.66 2.22", "Si -2.22 -2.22 -0.66", "Si 0.66 -2.22 2.22"]}, "Bader_charges_and_volumes_in_HSE06": "Sb -0.16 e and 28.6 Å³; B -1.42 e and 17.1 Å³", "elastic_dipole_eV": {"HSE06": [-3.7, -3.7, -3.7, -0.5, -0.5, 0.5], "DD-r²SCAN": [-3.5, -3.5, -3.5, -0.5, -0.5, 0.5], "r²SCAN": [-3.3, -3.3, -3.3, -0.5, -0.5, 0.5]}, "relaxation_volume_Å3": {"HSE06": -6.0, "DD-r²SCAN": -5.6, "r²SCAN": -5.5}, "slopes_of_the_formation_energy": {"meV_per_%_of_biaxial_strain": {"(0 0 1), (0 1 0), (1 0 0)": {"HSE06": 46, "DD-r²SCAN": 44, "r²SCAN": 42}}, "meV_per_%_of_strain_under_uniaxial_stress": {"[1 1 0], [1 0 -1], [0 1 -1]": {"HSE06": 17, "DD-r²SCAN": 16, "r²SCAN": 15}, "[1 -1 0], [0 1 1], [1 0 1]": {"HSE06": 27, "DD-r²SCAN": 26, "r²SCAN": 25}}}}], "agreement_of_the_methods": "Each of the defect's volumes and slopes has 3 methods. Of the 4 that aren't close to zero, they agree on every sign, and their range is a median 8% of the largest size.", "series_in_HSE06": {"hydrostatic_pressure": {"volume_change_%": [-1.5, 0.0, 1.5], "pressure_GPa": [1.52, 0.0, -1.42], "band_gap_eV": [1.109, 1.136, 1.162], "charge_0": {"change_in_formation_energy_meV": [-57, 0, 54], "mean_distance_from_Sb_to_its_1_nearest_B_Å": [2.283, 2.297, 2.312], "mean_distance_from_B_to_its_3_nearest_Si_Å": [2.06, 2.072, 2.083]}}, "biaxial_strain_on_(0 0 1)_unless_another_is_named": {"strain_%": [-2.0, -1.0, 0.0, 1.0, 2.0], "stress_GPa": [-3.92, -1.9, 0.0, 1.8, 3.49], "volume_change_per_unit_strain": 1.26, "band_gap_eV": [0.89, 1.015, 1.136, 0.965, 0.799], "charge_0": {"change_in_formation_energy_meV": [-96, -47, 0, 45, 88], "mean_distance_from_Sb_to_its_1_nearest_B_Å": [2.274, 2.286, 2.297, 2.31, 2.322], "mean_distance_from_B_to_its_3_nearest_Si_Å": [2.052, 2.062, 2.072, 2.082, 2.092]}}, "uniaxial_stress_along_[1 1 0]_unless_another_is_named": {"strain_%": [-1.0, 0.0, 1.0], "stress_GPa": [-1.76, 0.0, 1.7], "volume_change_per_unit_strain": 0.59, "band_gap_eV": [1.027, 1.136, 1.048], "charge_0": {"direction": ["[1 -1 0]", null, "[1 1 0]"], "change_in_formation_energy_meV": [-27, 0, 16], "mean_distance_from_Sb_to_its_1_nearest_B_Å": [2.296, 2.297, 2.309], "mean_distance_from_B_to_its_3_nearest_Si_Å": [2.065, 2.072, 2.075]}}}, "run_times": ["HSE06 relaxation and search for lower states of the perfect supercell, in the DFT code (256 atoms): 30 s on one H200.", "HSE06 relaxation and search for lower states, in the DFT code (256 atoms): 44 s on one H100.", "HSE06 relaxations and searches for lower states under strain of the perfect supercell, in the DFT code, 2 runs (256 atoms): 59 to 105 s each on one H100.", "HSE06 relaxations and searches for lower states under strain of the perfect supercell, in the DFT code, 2 runs (256 atoms): 61 to 65 s each on one H200.", "HSE06 relaxations and searches for lower states under strain, in the DFT code (256 atoms): 247 s on one H100.", "DD-r²SCAN relaxation and search for lower states of the perfect supercell, in the DFT code (256 atoms): 47 s on one H200.", "DD-r²SCAN relaxation and search for lower states, in the DFT code (256 atoms): 52 s on one H100.", "r²SCAN relaxation and search for lower states of the perfect supercell, in the DFT code (256 atoms): 158 s on 16 vCPUs (AMD EPYC).", "r²SCAN relaxation and search for lower states, in the DFT code (256 atoms): 302 s on 16 vCPUs (Intel Xeon)."]}